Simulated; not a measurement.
{"material": "I4/mmm MoSi₂(001) on P2₁/m ZrSe₃(001)", "family": "metals on semiconductors and insulators", "design": {"substrate": "ZrSe3", "film": "MoSi2", "fit": 1}, "method": "One abrupt interface between two stoichiometric slabs in vacuum, at 0 K, with the film strained to the substrate. Indices are on the axes of each space group's standard setting. Each crystal was relaxed beforehand in r²SCAN+rVV10 in VASP. The learned potential PET-MAD ranked its faces and endings, and with D3 chose the arrangement, and but for magnetic metals and some other magnets set the film's thinning and inner displacements and each slab's far face, which DFT holds as they are. r²SCAN+rVV10 in our DFT code (PAW, 480 eV, dipole correction) relaxed up to 6 Å on each side of the interface, and the same atoms of each slab alone, for up to three pairs of endings. The values are those of the pair with the highest work of separation less the cost of its two cuts, which is the potential's less what the bare slabs gain in DFT. Band edges are those of the unstrained bulk crystals in HSE06, plus any spin–orbit shift from r²SCAN in VASP, lined up by the atoms' potentials in each slab's middle, and followed to the interface along any field there.", "check_against_measurements": {"summary": "The barriers were compared with published measurements on 249 pairs, whatever face was measured and with a pair's two barriers related by its measured gap, and were 0.45 eV off for electrons and 0.53 for holes (root mean square), with the largest misses on wide gaps. Their differences between two substrates under one metal beat predicting none, though for electrons only narrowly without the gaps of over 5 eV, but those between two metals on one substrate didn't: they were 0.44 eV off against 0.38, though 70% of those measured at 0.2 eV or more had the right sign. The works were compared with those of 62 pairs, mostly from liquid drops on ceramics or glass and then raised by 28% (the median by which the solid metals' calculated surface energies exceed their liquids' measured surface tensions), and were 0.76 J/m² too high on average, most of all on nitrides, SiC and diamond, and their differences were worse than predicting none (1.04 against 0.54 J/m²). The dipole is unchecked. Where two metals' barriers were calculated to differ by 0.65 eV or more, the measured difference was typically a third of that, so a ranking of metals is the calculation's, and may not hold in real contacts. The 25 electron barriers that were calculated at 0.6 eV or less, with 1.5 eV or more for holes, were 0.5 eV too low on average. About a fifth of the library was added after this comparison: most of its magnets, ordered alloys and semimetals, every crystal of over 24 atoms, and those with Pr, Nd or a noble gas. Eleven electron barriers with those metals, seven of them Cr's, were then 0.77 eV off, or 0.43 without Cr on BN, which was 2.2 eV too low. Three more were stopped unfinished.", "properties": {"electron barrier": {"bar": "missed, with an error in a change of substrate of 0.63 eV, against a bar of 0.40 and 1.31 for predicting no change", "least_change_taken_as_resolved": "0.65 eV"}, "hole barrier": {"bar": "missed, with an error in a change of substrate of 0.80 eV, against a bar of 0.40 and 1.71 for predicting no change", "least_change_taken_as_resolved": "0.8 eV"}}, "failed": {"a barrier's change between two metals on one substrate": "an error of 0.44 eV, against a bar of 0.40 and 0.38 for predicting no change", "work of separation": "an error in a change of 1.04 J/m², against a bar of 0.45 and 0.54 for predicting no change"}}, "known_limit": "Against measurements of liquid metals on crystals with a gap, this method's works of separation did worse than predicting no change. They are those of ideal, clean faces, and can be many times the measured ones, above all on diamond, SiC and nitrides.", "warnings": ["Nothing tests how far the two crystals would react in time, or whether this interface could be grown. Other faces, endings or oxygen contents can give very different values."], "caution": "Some of these results are doubtful; see the notes after them.", "substrate": {"formula": "ZrSe3", "space_group": "P2_1/m", "lattice_lengths_A": [5.418, 3.761, 9.544], "face": "(001)", "cells_in_the_ending": 1, "outer_planes_before_relaxing": "Se₂, Zr at 1.7 Å, Se at 2.6 Å", "on_the_relaxed_bare_face": "each element's outermost atom lies at a depth of 0.0 Å for Se and 1.6 Å for Zr", "hse06_gap_eV": 0.95, "r2scan_rvv10_gap_without_spin_orbit_coupling_eV": 0.56, "spin_orbit_coupling_included": true, "bare_ionisation_energy_eV": 5.7, "bare_electron_affinity_eV": 4.75}, "film": {"formula": "MoSi2", "space_group": "I4/mmm", "lattice_lengths_A": [3.198, 3.198, 7.817], "face": "(001)", "cells_in_the_ending": 1, "outer_planes_before_relaxing": "Si, Mo at 1.3 Å, Si at 2.6 Å", "on_the_relaxed_bare_face": "each element's outermost atom lies at a depth of 0.0 Å for Si and 1.2 Å for Mo", "note": "The lattice lengths are the unstrained crystal's, and the bare levels the strained film's.", "bare_work_function_eV": 4.6}, "fit": "6 cells of MoSi₂(001) on 3 of ZrSe₃(001), with [100] along [1-10], in 61.1 Å² and 126 atoms; the film is strained by +3.2% and −3.5% in the plane and +0.6% along its normal", "values": {"electron_barrier_eV": 0.14, "hole_barrier_eV": 0.81, "work_of_separation_J_per_m2": 0.81, "shortest_distance_across_A": 2.52, "interface_dipole_eV": -0.29}, "standard_errors": {"electron_barrier_eV": 0.2, "hole_barrier_eV": 0.2, "interface_dipole_eV": 0.2}, "definitions": {"electron_barrier_eV": "The substrate's conduction edge less the Fermi level.", "hole_barrier_eV": "The Fermi level less the substrate's valence edge.", "work_of_separation_J_per_m2": "The energy to part the interface into two relaxed slabs, with the film still strained.", "shortest_distance_across_A": "The shortest distance between an atom of the substrate and one of the film.", "interface_dipole_eV": "How far joining raises the film's levels against the substrate's, from where a common vacuum level puts them.", "standard_errors": "Rough allowances for tied endings, a field in a slab, charge in r²SCAN's bands or a semimetal's gap on the k-mesh. They aren't statistical, and leave out the method's own error."}, "search": ["the learned potential PET-MAD, with D3's dispersion, relaxed 32 placings, and has a work of separation of 0.99 J/m² for this one", "ZrSe₃ ends, before relaxing and in one cell of its face, in Se₂, Zr at 1.7 Å, Se at 2.6 Å", "MoSi₂ ends, before relaxing and in one cell of its face, in Si, Mo at 1.3 Å, Si at 2.6 Å"], "other_endings": [], "bonding": "shortest distance across 2.52 Å (Si–Se, the film's atom first); contacts within 1.17 times their covalent radii and 0.7 Å of both atoms' shortest: Si–Se 6.5 per nm² at 2.52–2.55 Å", "structure": {"cell_A": [[3.761, 5.418, 0.0], [-7.522, 5.418, 0.0], [0.0, 0.0, 51.2]], "symbols": "Se Se Zr Se Se Zr Se Se Se Se Zr Se Se Zr Se Se Se Se Zr Se Se Zr Se Se Se Se Zr Se Se Zr Se Se Se Se Zr Se Se Zr Se Se Se Se Zr Se Se Zr Se Se Se Se Zr Se Se Zr Se Se Se Se Zr Se Se Zr Se Se Se Se Zr Se Se Zr Se Se Si Mo Si Si Mo Si Si Mo Si Si Mo Si Si Mo Si Si Mo Si Si Mo Si Si Mo Si Si Mo Si Si Mo Si Si Mo Si Si Mo Si Si Mo Si Si Mo Si Si Mo Si Si Mo Si Si Mo Si Si Mo Si", "substrate_atoms": 72, "positions_from_the_learned_potential_A": [[-6.58, 5.23, 6.71], [-2.83, 7.57, 6.74], [-0.94, 6.4, 8.36], [-4.7, 3.69, 9.34], [-2.82, 6.4, 10.34], [-2.82, 9.11, 11.33], [-0.94, 7.91, 12.93], [-4.7, 4.84, 12.99], [-2.82, 6.47, 16.17], [-2.82, 8.83, 16.22], [-0.94, 7.63, 17.83], [-4.7, 4.92, 18.8], [-2.82, 7.63, 19.82], [-6.58, 4.92, 20.79], [-4.7, 3.72, 22.39], [-0.94, 6.08, 22.45], [-2.82, 7.71, 25.63], [-2.82, 10.06, 25.69], [-4.7, 3.45, 27.29], [-0.94, 6.16, 28.31], [-2.84, 8.86, 29.3], [-2.82, 6.14, 30.27], [-4.68, 4.77, 31.79], [-0.8, 7.58, 31.84], [0.94, 5.23, 6.71], [0.93, 2.16, 6.74], [-4.7, 6.4, 8.36], [-4.7, 9.11, 9.34], [-6.58, 6.4, 10.34], [0.94, 3.69, 11.33], [-4.7, 7.91, 12.93], [2.82, 4.84, 12.99], [-6.58, 6.47, 16.17], [0.94, 3.41, 16.22], [-4.7, 7.63, 17.83], [2.82, 4.92, 18.8], [0.94, 2.21, 19.82], [0.94, 4.92, 20.79], [-4.7, 9.14, 22.39], [-4.7, 6.08, 22.45], [0.94, 2.29, 25.63], [0.94, 4.64, 25.69], [-4.7, 8.86, 27.29], [-4.71, 6.15, 28.31], [0.96, 3.45, 29.3], [-6.58, 6.16, 30.29], [2.77, 4.95, 31.95], [-4.65, 7.38, 31.95], [-2.82, 5.23, 6.71], [-2.83, 2.16, 6.74], [-0.94, 0.98, 8.36], [-0.94, 3.69, 9.34], [0.94, 6.4, 10.34], [-2.82, 3.69, 11.33], [-0.94, 2.49, 12.93], [-0.94, 4.84, 12.99], [0.94, 6.47, 16.17], [-2.82, 3.41, 16.22], [-0.94, 2.21, 17.83], [-0.94, 4.92, 18.8], [-2.82, 2.21, 19.82], [-2.82, 4.92, 20.79], [-0.94, 3.72, 22.39], [2.82, 6.08, 22.45], [-2.82, 2.29, 25.63], [-2.82, 4.64, 25.69], [-0.94, 3.45, 27.29], [-0.93, 0.74, 28.31], [-2.82, 3.45, 29.23], [0.95, 6.19, 30.27], [-1.08, 4.73, 31.84], [-0.95, 2.13, 31.8], [2.5, 5.7, 44.49], [0.3, 5.25, 43.24], [2.5, 5.7, 41.99], [-6.59, 6.16, 40.68], [2.5, 5.7, 39.4], [0.3, 5.26, 38.11], [2.5, 5.72, 36.84], [0.33, 5.26, 35.55], [2.56, 5.63, 34.31], [-2.51, 9.31, 44.49], [-4.71, 8.86, 43.24], [-2.51, 9.31, 41.99], [-4.08, 4.35, 40.68], [-2.51, 9.32, 39.4], [-4.71, 8.87, 38.13], [-2.5, 9.32, 36.83], [-4.71, 8.86, 35.63], [-2.56, 9.33, 34.35], [-0.01, 7.51, 44.49], [-2.2, 7.05, 43.24], [-0.01, 7.51, 41.99], [-1.57, 2.55, 40.68], [-0.01, 7.51, 39.4], [-2.2, 7.06, 38.11], [-0.0, 7.51, 36.8], [-2.22, 7.05, 35.55], [-0.08, 7.48, 34.26], [0.62, 2.99, 44.49], [-1.58, 2.54, 43.24], [0.62, 2.99, 41.99], [-4.71, 8.87, 40.68], [0.62, 3.0, 39.4], [-1.58, 2.55, 38.1], [0.61, 2.99, 36.83], [-1.58, 2.54, 35.51], [0.67, 2.98, 34.35], [-4.39, 6.6, 44.49], [-6.59, 6.15, 43.24], [-4.39, 6.6, 41.99], [-2.2, 7.06, 40.68], [-4.39, 6.61, 39.4], [-6.59, 6.16, 38.12], [-4.39, 6.59, 36.84], [-6.59, 6.16, 35.56], [-4.44, 6.68, 34.31], [-1.89, 4.8, 44.49], [-4.08, 4.35, 43.24], [-1.89, 4.8, 41.99], [0.31, 5.25, 40.68], [-1.89, 4.8, 39.4], [-4.07, 4.35, 38.1], [-1.89, 4.8, 36.8], [-4.07, 4.36, 35.51], [-1.8, 4.83, 34.26]], "relaxed_positions_A": [[-6.58, 5.23, 6.71], [-2.83, 7.57, 6.74], [-0.94, 6.4, 8.36], [-4.7, 3.69, 9.34], [-2.82, 6.4, 10.34], [-2.82, 9.11, 11.33], [-0.94, 7.91, 12.93], [-4.7, 4.84, 12.99], [-2.82, 6.47, 16.17], [-2.82, 8.83, 16.22], [-0.94, 7.63, 17.83], [-4.7, 4.92, 18.8], [-2.82, 7.63, 19.82], [-6.58, 4.92, 20.79], [-4.7, 3.72, 22.39], [-0.94, 6.08, 22.45], [-2.82, 7.71, 25.63], [-2.82, 10.06, 25.69], [-4.7, 3.45, 27.29], [-0.94, 6.16, 28.3], [-2.84, 8.85, 29.29], [-2.83, 6.12, 30.27], [-4.68, 4.77, 31.78], [-0.84, 7.59, 31.84], [0.94, 5.23, 6.71], [0.93, 2.16, 6.74], [-4.7, 6.4, 8.36], [-4.7, 9.11, 9.34], [-6.58, 6.4, 10.34], [0.94, 3.69, 11.33], [-4.7, 7.91, 12.93], [2.82, 4.84, 12.99], [-6.58, 6.47, 16.17], [0.94, 3.41, 16.22], [-4.7, 7.63, 17.83], [2.82, 4.92, 18.8], [0.94, 2.21, 19.82], [0.94, 4.92, 20.79], [-4.7, 9.14, 22.39], [-4.7, 6.08, 22.45], [0.94, 2.29, 25.63], [0.94, 4.64, 25.69], [-4.7, 8.86, 27.29], [-4.71, 6.15, 28.3], [0.96, 3.45, 29.29], [-6.58, 6.15, 30.29], [2.77, 4.96, 31.91], [-4.65, 7.35, 31.91], [-2.82, 5.23, 6.71], [-2.83, 2.16, 6.74], [-0.94, 0.98, 8.36], [-0.94, 3.69, 9.34], [0.94, 6.4, 10.34], [-2.82, 3.69, 11.33], [-0.94, 2.49, 12.93], [-0.94, 4.84, 12.99], [0.94, 6.47, 16.17], [-2.82, 3.41, 16.22], [-0.94, 2.21, 17.83], [-0.94, 4.92, 18.8], [-2.82, 2.21, 19.82], [-2.82, 4.92, 20.79], [-0.94, 3.72, 22.39], [2.82, 6.08, 22.45], [-2.82, 2.29, 25.63], [-2.82, 4.64, 25.69], [-0.94, 3.45, 27.29], [-0.93, 0.74, 28.3], [-2.82, 3.44, 29.24], [0.95, 6.19, 30.27], [-1.04, 4.72, 31.84], [-0.96, 2.12, 31.78], [2.5, 5.7, 44.54], [0.31, 5.25, 43.29], [2.5, 5.7, 42.04], [-6.59, 6.16, 40.74], [2.5, 5.7, 39.46], [0.31, 5.26, 38.16], [2.51, 5.72, 36.87], [0.34, 5.29, 35.56], [2.57, 5.65, 34.33], [-2.51, 9.31, 44.54], [-4.71, 8.86, 43.29], [-2.51, 9.31, 42.04], [-4.08, 4.35, 40.74], [-2.51, 9.32, 39.46], [-4.71, 8.86, 38.18], [-2.49, 9.31, 36.85], [-4.71, 8.86, 35.67], [-2.55, 9.32, 34.36], [-0.0, 7.51, 44.54], [-2.2, 7.05, 43.29], [-0.0, 7.51, 42.04], [-1.57, 2.54, 40.74], [-0.0, 7.51, 39.46], [-2.2, 7.05, 38.16], [-0.01, 7.51, 36.84], [-2.23, 7.03, 35.56], [-0.09, 7.48, 34.27], [0.62, 2.99, 44.54], [-1.57, 2.54, 43.29], [0.62, 2.99, 42.04], [-4.7, 8.87, 40.74], [0.62, 3.0, 39.46], [-1.58, 2.55, 38.15], [0.6, 3.0, 36.85], [-1.6, 2.53, 35.52], [0.66, 2.99, 34.36], [-4.39, 6.6, 44.54], [-6.59, 6.15, 43.29], [-4.39, 6.6, 42.04], [-2.2, 7.06, 40.74], [-4.39, 6.61, 39.46], [-6.59, 6.16, 38.17], [-4.4, 6.6, 36.87], [-6.59, 6.16, 35.6], [-4.46, 6.66, 34.33], [-1.88, 4.8, 44.54], [-4.08, 4.35, 43.29], [-1.88, 4.8, 42.04], [0.31, 5.25, 40.74], [-1.88, 4.8, 39.46], [-4.07, 4.35, 38.15], [-1.88, 4.8, 36.84], [-4.05, 4.36, 35.52], [-1.8, 4.84, 34.27]], "largest_force_eV_per_A": 0.029}, "notes_on_the_results": {"warnings": ["The Fermi level has reached r²SCAN's own conduction band, whose carriers hold it back, so the barriers are less sure. The edges are read just behind the relaxed atoms."]}, "run_times": ["structure search with the learned potential PET-MAD and D3 (126 atoms): 136 s on 16 vCPUs (AMD EPYC).", "r²SCAN+rVV10 potentials and edges of a bulk crystal in our DFT code (8 atoms): 10 s on 16 vCPUs (AMD EPYC).", "HSE06 band edges of a bulk crystal in our DFT code (8 atoms): 9 s on 16 vCPUs (AMD EPYC).", "r²SCAN+rVV10 relaxation of a slab in our DFT code, 3 runs (54 to 126 atoms): 78 to 846 s each on 16 vCPUs (Intel Xeon).", "r²SCAN+rVV10 single point of a slab in our DFT code, 3 runs (54 to 126 atoms): 69 to 503 s each on 16 vCPUs (Intel Xeon)."]}